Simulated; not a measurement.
{"formula": "BaIn3Ga", "space_group": "Cmcm", "property": "orbital make-up of the electronic states", "method": {"name": "r²SCAN, with Löwdin's projections of the states", "program": "our DFT code", "known_error": "In our tests on 61 crystals, our DFT code and VASP agreed within 0.05 eV on a centre and 1 point on a share nine times in ten, but another choice of orbitals often changes a share by 10 to 60% of itself, and typically moves a centre by 0.1 eV, or by 0.3 for an early metal's d and 0.7 for a metal's p."}, "notes": ["Our DFT code projects the states on free atoms' orbitals, made orthogonal by Löwdin's method, and our own script averages over energy, so counts and shares are approximate.", "A shell's centre is the mean energy of the middle 80% of its filled states, over all its element's atoms, and its marks are the means around their 10% and 90% points. Its count includes its share of the bonds, so a formally empty shell has one too.", "Energies are from the Fermi level, and states are counted down to −17 eV. A shell may have gaps between its marks, so its centre is a mean and needn't be a level. Weight in a distant band can pull a mark far out, and the centre too.", "Densities of states are of both spins, and are converged to about 5%, except beside narrow peaks and in dips. Those at the Fermi level are averaged over about 0.1 eV, so beside a steep edge they take in its tail.", "The rest of the states lies in shells that aren't named, such as most elements' outer s, or in no orbital, as between the atoms. Most metals' empty p shells aren't projected on, so their neighbours' counts and shares take in part of that weight.", "The empty d shell of Ba is projected on for the shares, and not for the counts.", "The d shell of Ba is wide enough to take in part of the neighbours' states, so its weight at the Fermi level can be too high.", "These states are calculated without spin–orbit coupling, which would split Ba 5p and In 5p."], "structure": {"cell": {"a": 6.943, "b": 11.676, "c": 6.934}, "sites": [["Ba", "4c", 0, 0.2448, 0.25], ["In", "4c", 0, 0.8623, 0.25], ["In", "8e", 0.2629, 0, 0], ["Ga", "4c", 0, 0.6316, 0.25]], "relaxed_in": "r²SCAN", "starting_structure": "a guess, made by putting other elements into another crystal's structure, and relaxing or resizing it with learned potentials"}, "values": {"filled_shells": {"Ba 5p": {"electrons_per_atom": 5.9, "centre_eV": -14.22, "lower_mark_eV": -14.3, "upper_mark_eV": -13.8}, "In 5s": {"electrons_per_atom": 1.1, "centre_eV": -5.68, "lower_mark_eV": -8.7, "upper_mark_eV": -2.0}, "In 5p": {"electrons_per_atom": 2.2, "centre_eV": -3.07, "lower_mark_eV": -8.1, "upper_mark_eV": -0.7}, "Ga 4s": {"electrons_per_atom": 1.1, "centre_eV": -6.6, "lower_mark_eV": -9.0, "upper_mark_eV": -2.9}, "Ga 4p": {"electrons_per_atom": 2.4, "centre_eV": -2.92, "lower_mark_eV": -7.3, "upper_mark_eV": -0.7}}, "states_at_the_fermi_level_per_eV_per_atom": 0.18, "mean_states_per_eV_per_atom_in_ranges_from_the_fermi_level": {"−1.5 to 0 eV": 0.39, "−0.3 to 0 eV": 0.25, "0 to 0.3 eV": 0.23, "0 to 1.5 eV": 0.43}, "shares_at_the_fermi_level_percent": {"In 5p": 48, "Ga 4p": 18, "Ba 5d": 16, "In 5s": 13, "Ga 4s": 1, "the rest": 3}, "states_at_the_fermi_level_per_eV_per_atom_of_its_element": {"Ba 5d": 0.15, "In 5s": 0.039, "In 5p": 0.14, "Ga 4s": 0.011, "Ga 4p": 0.17}}, "ground_state": {"method": "r²SCAN", "program": "our DFT code", "energy_above_hull_meV_per_atom": 6, "magnetic_order": "none"}, "notes_on_the_results": {"notes": ["Within 1.5 eV of the Fermi level the density of states, per eV and atom and averaged over about 0.1 eV, is highest (0.63) at +1.25 eV. Within 1.5 eV of the Fermi level it is lowest (0.18) at +0.05 eV."]}, "run_times": {"this_property": ["Our DFT code, r²SCAN single point with density of states, 2 runs (10 atoms, 180 k-points, 1,210-point k-mesh for the density of states): 34 to 36 s each on 16 vCPUs (AMD EPYC).", "Of these, the runs added for the analysis of the shells (methods run: r²SCAN) used 9.6 vCPU-minutes.", "Of these, the runs added for the analysis of the Fermi level (methods run: r²SCAN) used 9.1 vCPU-minutes.", "A calculation may also rest on runs that weren't added for it."]}}